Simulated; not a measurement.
{"formula": "CsMgAsS3", "space_group": "P2_1/m", "property": "effective masses", "method": {"name": "r²SCAN+rVV10 without spin–orbit coupling or phonons, as the bare bands' conductivity masses, averaged over each edge's carriers at 300 K", "program": "The DFT code and BoltzTraP2 26.3.1", "known_error": "In our tests against HSE06 with spin–orbit coupling, r²SCAN's mean masses were 8% off for the electrons of 12 semiconductors and 13% off for the holes of nine, which were mostly too light."}, "notes": ["The layers lie in the bc plane.", "A carrier's mass is the harmonic mean over directions.", "The distance to the next band is the least at one k-point, among the states within 0.1 eV of the edge.", "Values are capped at 50 mₑ. A heavier mass is only rough, and the interpolation's noise can make it far too light.", "Coordinates of k are in the reciprocal axes of the conventional cell.", "The remaining notes are on the crystal's structure and ground state.", "The gap in r²SCAN+rVV10 is typically 20 to 30% too narrow, by our tests."], "caution": "Some of these results are doubtful; see the notes after them.", "values": {"electron_mass_mₑ": 0.49, "electron_masses_by_direction_mₑ": {"along b": 0.17, "along a": 5.6, "normal to the ab plane": "over 50"}, "electron_mass_within_layers_mₑ": 0.34, "electron_density_of_states_mass_mₑ": 2.1, "effective_density_of_conduction_states_at_300_K_per_cm3": 7.7e+19, "conduction_bottom_at": "zone-boundary point k = (0.5, 0, 0)", "distance_to_the_next_conduction_band_eV": 0.89, "hole_mass_mₑ": 1.2, "hole_masses_by_direction_mₑ": {"along b": 0.48, "at 3° from a": 2.9, "at 3° from the normal to the ab plane": 16}, "hole_mass_within_layers_mₑ": 0.91, "hole_density_of_states_mass_mₑ": 3.5, "effective_density_of_valence_states_at_300_K_per_cm3": 1.6e+20, "valence_top_at": "near k = (0, 0.22, 0.09)", "distance_to_the_next_valence_band_eV": 0.07}, "structure": {"cell": {"a": 8.985, "b": 3.944, "c": 10.088, "beta": 112.29}, "sites": [["Cs", "2e", 0.2234, 0.25, 0.2507], ["As", "2e", 0.6643, 0.25, 0.1085], ["Mg", "2e", 0.1025, 0.25, 0.6174], ["S", "2e", 0.1442, 0.25, 0.8747], ["S", "2e", 0.5369, 0.25, 0.8703], ["S", "2e", 0.8079, 0.25, 0.4692]], "relaxed_in": "r²SCAN+rVV10", "starting_structure": "a guess, made by putting other elements into a known structure and scaling its cell"}, "ground_state": {"method": "r²SCAN+rVV10", "program": "dft", "energy_above_hull_meV_per_atom": 124, "magnetic_order": "none"}, "notes_on_the_results": {"notes": ["Electrons, whose edge lies at the zone-boundary point k = (0.5, 0, 0): 0.17 mₑ along b, 5.58 along a and 98 normal to the ab plane, with a harmonic mean of 0.49. Within the layers the mass runs from 0.17 mₑ along b to 31.5 along c, with a harmonic mean of 0.34. Their density-of-states mass, with all bands and valleys, is 2.11 mₑ. At the edge's own wavevector, the next band lies 1.14 eV higher. Among the states within 0.1 eV of the edge, that vertical distance falls to about 0.89 eV.", "HSE06 puts the conduction bottom at zone-boundary point k = (0.5, 0, −0.5), so the electrons' masses may differ from these."]}, "run_times": {"this_property": ["r²SCAN+rVV10 single point with band energies, 6 runs (12 atoms, 32 k-points): from 10 s (bands at 52 k-points) to 22 s (bands at 320 k-points) on 16 vCPUs (Intel Xeon), summing to 97 s.", "r²SCAN+rVV10 single point with band energies (12 atoms, 32 k-points, bands at 1 k-point): 12 s on 4 vCPUs (Intel Xeon).", "BoltzTraP2, band interpolation and Boltzmann transport (12 atoms, 3 bands, 793 irreducible k-points): 32 s on 4 vCPUs (Intel Xeon).", "Together these used 29 vCPU-minutes."]}}